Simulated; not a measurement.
{"series": "Guests at the Σ9 (111)/(-1-15)[1-10] asymmetric tilt boundary of Cu (fcc)", "what_changes": "the guest", "about": "These values are gathered from the members' own records, and the series may have further members that aren't given here. A pair of members is compared in the methods that have both. The methods disagree on it if two put it in opposite orders, each by more than any stated margin, and it's otherwise too close to tell if one is within that margin. Signs are counted likewise. A percentage is null where the mean size is within the margin. Agreement between methods doesn't show that they're right.", "quantities": [{"quantity": "segregation energy, in eV: the guest's lowest form at the boundary less its lowest in the bulk, so negative where it's bound", "methods_and_checks": [{"for": ["H", "C", "N", "O", "Mg", "Al", "Si", "P", "S", "Cl", "Ti", "Ni", "Zn", "Zr", "Ru", "Pd", "Ag", "In", "Ta", "Bi"], "about": "r²SCAN relaxations, from a learned potential's search, with the other methods as single points on those structures, scaled to their own lattices. They're at 0 K, with one guest in a small periodic cell. In our tests on 14 cases in metals, twice the area moved the lowest segregation energy by 0.04 eV on average (6% of the mean size, and at most 0.20 eV), and the change in the work of separation by 0.05 eV on average (5% of the mean size, and at most 0.39 eV). Harder searches on other potentials found a form over 0.05 eV lower, in the bulk or at the boundary, in none of 40 random cases, and on the faces in 1 of 40. This sort missed its lab check, of segregation energies in metals. Differences between guests' enthalpies in one metal were off by 0.43 eV, or 139% of their measured size. The median of three of our higher-energy boundaries stood for a polycrystal. Ours is the lowest site's energy at 0 K, while a measurement is made hot, and averages over many sites."}, {"for": ["Mn", "Co"], "about": "r²SCAN relaxations, from a learned potential's search, with the other methods as single points on those structures, scaled to their own lattices. They're at 0 K, with one guest in a small periodic cell. In our tests on 14 cases in metals, twice the area moved the lowest segregation energy by 0.04 eV on average (6% of the mean size, and at most 0.20 eV), and the change in the work of separation by 0.05 eV on average (5% of the mean size, and at most 0.39 eV). Harder searches on other potentials found a form over 0.05 eV lower, in the bulk or at the boundary, in none of 40 random cases, and on the faces in 1 of 40. This sort missed its lab check, of segregation energies in metals. Differences between guests' enthalpies in one metal were off by 0.43 eV, or 139% of their measured size. The median of three of our higher-energy boundaries stood for a polycrystal. Ours is the lowest site's energy at 0 K, while a measurement is made hot, and averages over many sites."}], "members": [{"member": "H", "r²SCAN": -0.12, "PBEsol": -0.08, "RPBE": -0.08}, {"member": "C", "r²SCAN": -0.67, "PBEsol": -0.71, "RPBE": -0.48}, {"member": "N", "r²SCAN": -0.51, "PBEsol": -0.5, "RPBE": -0.39}, {"member": "O", "r²SCAN": -0.83, "PBEsol": -0.85, "RPBE": -0.72}, {"member": "Mg", "r²SCAN": -0.47, "PBEsol": -0.49, "RPBE": -0.4}, {"member": "Al", "r²SCAN": -0.16, "PBEsol": -0.18, "RPBE": -0.09}, {"member": "Si", "r²SCAN": -0.22, "PBEsol": -0.21, "RPBE": -0.21}, {"member": "P", "r²SCAN": -0.5, "PBEsol": -0.47, "RPBE": -0.44}, {"member": "S", "r²SCAN": -0.65, "PBEsol": -0.59, "RPBE": -0.54}, {"member": "Cl", "r²SCAN": -0.75, "PBEsol": -0.6, "RPBE": -0.62}, {"member": "Ti", "r²SCAN": -0.33, "PBEsol": -0.33, "RPBE": -0.26}, {"member": "Mn", "r²SCAN": -0.26, "PBEsol": -0.17, "RPBE": -0.17}, {"member": "Co", "r²SCAN": -0.01, "PBEsol": 0.06, "RPBE": 0.03}, {"member": "Ni", "r²SCAN": 0.0, "PBEsol": 0.0, "RPBE": -0.01}, {"member": "Zn", "r²SCAN": -0.12, "PBEsol": -0.13, "RPBE": -0.11}, {"member": "Zr", "r²SCAN": -0.81, "PBEsol": -0.81, "RPBE": -0.66}, {"member": "Ru", "r²SCAN": -0.15, "PBEsol": -0.15, "RPBE": -0.07}, {"member": "Pd", "r²SCAN": -0.26, "PBEsol": -0.25, "RPBE": -0.19}, {"member": "Ag", "r²SCAN": -0.44, "PBEsol": -0.43, "RPBE": -0.37}, {"member": "In", "r²SCAN": -0.65, "PBEsol": -0.65, "RPBE": -0.55}, {"member": "Ta", "r²SCAN": -0.47, "PBEsol": -0.49, "RPBE": -0.35}, {"member": "Bi", "r²SCAN": -1.01, "PBEsol": -1.02, "RPBE": -0.87}], "agreement": {"margin": 0.05, "PBEsol against r²SCAN": {"on_each_member's_sign": {"agree": 20, "disagree": 0, "too_close_to_tell": 2}, "on_each_pair's_order": {"agree": 201, "disagree": 1, "too_close_to_tell": 29}, "mean_difference": 0.0155, "mean_absolute_difference_as_percent_of_the_mean_size": 6.6, "mean_absolute_difference_in_changes_between_members_as_percent_of_their_mean_size": 13.4}, "RPBE against r²SCAN": {"on_each_member's_sign": {"agree": 20, "disagree": 0, "too_close_to_tell": 2}, "on_each_pair's_order": {"agree": 205, "disagree": 0, "too_close_to_tell": 26}, "mean_difference": 0.0836, "mean_absolute_difference_as_percent_of_the_mean_size": 19.8, "mean_absolute_difference_in_changes_between_members_as_percent_of_their_mean_size": 16.8}}}, {"quantity": "change in the ideal work of separation, in eV for each guest, when the boundary is parted into two free faces, with the guest in its lowest form on or just under either face", "methods_and_checks": [{"for": ["H", "C", "N", "O", "Mg", "Al", "Si", "P", "S", "Cl", "Ti", "Ni", "Zn", "Zr", "Ru", "Pd", "Ag", "In", "Ta", "Bi"], "about": "r²SCAN relaxations, from a learned potential's search, with the other methods as single points on those structures, scaled to their own lattices. They're at 0 K, with one guest in a small periodic cell. In our tests on 14 cases in metals, twice the area moved the lowest segregation energy by 0.04 eV on average (6% of the mean size, and at most 0.20 eV), and the change in the work of separation by 0.05 eV on average (5% of the mean size, and at most 0.39 eV). Harder searches on other potentials found a form over 0.05 eV lower, in the bulk or at the boundary, in none of 40 random cases, and on the faces in 1 of 40. This sort passed its lab check, of the sign of a guest's effect on cohesion in metals. Most of those measurements are loose, and the size of the change is unchecked."}, {"for": ["Mn", "Co"], "about": "r²SCAN relaxations, from a learned potential's search, with the other methods as single points on those structures, scaled to their own lattices. They're at 0 K, with one guest in a small periodic cell. In our tests on 14 cases in metals, twice the area moved the lowest segregation energy by 0.04 eV on average (6% of the mean size, and at most 0.20 eV), and the change in the work of separation by 0.05 eV on average (5% of the mean size, and at most 0.39 eV). Harder searches on other potentials found a form over 0.05 eV lower, in the bulk or at the boundary, in none of 40 random cases, and on the faces in 1 of 40. This sort passed its lab check, of the sign of a guest's effect on cohesion in metals. Most of those measurements are loose, and the size of the change is unchecked."}], "members": [{"member": "H", "r²SCAN": -0.64, "PBEsol": -0.59, "RPBE": -0.56}, {"member": "C", "r²SCAN": -0.37, "PBEsol": -0.32, "RPBE": -0.34}, {"member": "N", "r²SCAN": -1.08, "PBEsol": -1.12, "RPBE": -0.98}, {"member": "O", "r²SCAN": -1.49, "PBEsol": -1.58, "RPBE": -1.38}, {"member": "Mg", "r²SCAN": -0.35, "PBEsol": -0.39, "RPBE": -0.12}, {"member": "Al", "r²SCAN": 0.0, "PBEsol": 0.01, "RPBE": 0.08}, {"member": "Si", "r²SCAN": -0.22, "PBEsol": -0.17, "RPBE": -0.09}, {"member": "P", "r²SCAN": -0.77, "PBEsol": -0.66, "RPBE": -0.58}, {"member": "S", "r²SCAN": -2.2, "PBEsol": -2.01, "RPBE": -1.97}, {"member": "Cl", "r²SCAN": -3.34, "PBEsol": -3.24, "RPBE": -3.13}, {"member": "Ti", "r²SCAN": 0.18, "PBEsol": 0.17, "RPBE": 0.11}, {"member": "Mn", "r²SCAN": 0.04, "PBEsol": 0.17, "RPBE": 0.18}, {"member": "Co", "r²SCAN": 0.02, "PBEsol": -0.04, "RPBE": -0.03}, {"member": "Ni", "r²SCAN": 0.0, "PBEsol": 0.01, "RPBE": 0.0}, {"member": "Zn", "r²SCAN": -0.17, "PBEsol": -0.18, "RPBE": -0.14}, {"member": "Zr", "r²SCAN": 0.21, "PBEsol": 0.26, "RPBE": 0.38}, {"member": "Ru", "r²SCAN": 0.11, "PBEsol": 0.12, "RPBE": 0.04}, {"member": "Pd", "r²SCAN": 0.01, "PBEsol": 0.04, "RPBE": 0.02}, {"member": "Ag", "r²SCAN": -0.33, "PBEsol": -0.28, "RPBE": -0.29}, {"member": "In", "r²SCAN": -0.64, "PBEsol": -0.62, "RPBE": -0.51}, {"member": "Ta", "r²SCAN": 0.26, "PBEsol": 0.27, "RPBE": 0.16}, {"member": "Bi", "r²SCAN": -2.09, "PBEsol": -1.92, "RPBE": -1.61}], "agreement": {"margin": 0.05, "PBEsol against r²SCAN": {"on_each_member's_sign": {"agree": 17, "disagree": 0, "too_close_to_tell": 5}, "on_each_pair's_order": {"agree": 210, "disagree": 0, "too_close_to_tell": 21}, "mean_difference": 0.0359, "mean_absolute_difference_as_percent_of_the_mean_size": 8.9, "mean_absolute_difference_in_changes_between_members_as_percent_of_their_mean_size": 8.4}, "RPBE against r²SCAN": {"on_each_member's_sign": {"agree": 16, "disagree": 0, "too_close_to_tell": 6}, "on_each_pair's_order": {"agree": 203, "disagree": 2, "too_close_to_tell": 26}, "mean_difference": 0.0955, "mean_absolute_difference_as_percent_of_the_mean_size": 18.5, "mean_absolute_difference_in_changes_between_members_as_percent_of_their_mean_size": 15.2}}}]}